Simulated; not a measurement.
{"film": "amorphous Ga₂O₃", "defect": "one H in an oxygen vacancy", "series": "Single H atoms in oxygen vacancies in amorphous Ga₂O₃, from site to site", "method": "Plane-wave PAW DFT in our DFT code, at the one k-point (¼, ¼, ¼) and at the film's own fixed lattice. r²SCAN found the structures, with the middle of a smooth cutoff at 330 eV in the searches and then at 540 eV. HSE06, DD-PBE0 and HISS are single points at those structures, at 510 eV. DD-PBE0 has 1/ε∞ = 0.307 of exact exchange, by the film's calculated ε∞, and HISS is a double range-separated hybrid. An even number of electrons was relaxed without spin, and then tested for a lower magnetic state in r²SCAN, but in the hybrids only at saddles with a narrow gap. \"HSE06, relaxed\" is no single point, but has each structure converged again in HSE06. At each charge DFT relaxed starting structures about the site, and for a full shell that stayed there a learned potential proposed more. The lowest form at the site was taken, which needn't be the lowest in the cell. Where hops were searched, it then settled, step by step, into any lower minimum that it reaches with its electrons kept, either over less than 0.2 eV or, if that minimum is no hop away, by a way no higher than its lowest hop. Values are for the settled form unless they say otherwise. Only forms with the H on metal were searched, and a hydroxyl beside trapped electrons may lie lower. Further electrons count as the defect's if a metal within 4.2 Å of the H has a good share of them, so their trap may be a new bond beside it. Some starts at −1 moved metals or an O by 1 to 3 Å to make room for one, and how fast such a form arises is unknown. The learned potential followed up only the first round of those starts, and only where that gave a new or lower form. A hop moves an O or H by over 1.5 Å to another site, or changes what an H is bonded to. It keeps any trapped electrons at every minimum and saddle on its way, and in r²SCAN has a barrier back of at least 0.15 eV. Its barrier is r²SCAN's highest saddle over the start, with no zero-point energy or correction for images. Where it has several, those within 0.1 eV of that one were tested too, and some lower ones, as where its prefactor is large. Its rate adds the waiting time over any of them that lengthens the wait by a quarter or more in some method. An untested one may still be the slowest. A rate is along that one way, and counts no time in any minimum but the start. A hop's end may fall further. A single hop may be undone, so these aren't the activation energies of diffusion. Climbing-image nudged elastic bands (NEBs) ran towards the likeliest neighbouring minima. A saddle was sought at each hump, and any that converged was relaxed down both sides, until saddles, or NEBs with no hump, joined the two ends, or a few rounds had run. The lowest hops found are given, with each sort of end in turn. Rates are from harmonic transition-state theory with quantum modes and no thermal expansion, times Skodje and Truhlar's tunnelling factor for a parabolic barrier. A prefactor is one saddle's rate divided by exp(−barrier/kT), so it includes the zero-point energy, which the barrier leaves out. Every method's rate has r²SCAN's prefactor, in which any other mode within 15 cm⁻¹ of zero counts as 15. The modes are the whole cell's, at the lower cutoff. Structures and charges are r²SCAN's. In, Ga and Zn count as bonded to O within 2.65, 2.35 and 2.5 Å, and to H within 2.45, 2.2 and 2.25. A bond to O is broken or made if it passes that by 0.15 Å on both sides. Coordinates are in Å from the O, the vacant site, the H or the middle of two H.", "film's_making": "The film is modelled by 8 cubic, periodic and stoichiometric cells of 180 atoms, with no surface and no hydrogen of their own. A learned potential cooled each from a melt, at 10 K/ps from 1,900 to 700 K, at no pressure. r²SCAN relaxed the cells to zero pressure, though a cube keeps a shear stress of about 1 GPa, and aged them: it put a vacancy (neutral, and +2) or a proton at each O, or a hydride beside each metal atom, relaxed, undid that and relaxed again, and kept any form that was over 0.04 eV lower with no O–O or metal–metal bond. A wider search can still find lower ones. A sputtered or ALD film isn't made so, and its structure may differ.", "known_errors": "At 34 sites r²SCAN's search was repeated with twice the effort and another seed. Of their 50 lowest barriers, 37 stayed within 0.05 eV. The rest moved by a median of 24%, and three several-fold, mostly as the defect began in another form. At the full cutoff and with opposite finite differences, 12 hops' r²SCAN prefactors moved by 0.08 of a decade (root mean square; 20%), but the harmonic approximation itself wasn't tested. Converged again in cells eight times as large, in r²SCAN at the lower cutoff, 61 barriers moved by 0.10 eV (root mean square; 12% of their mean), and most where the defect rearranges the film widely. Nine more had saddles whose filled level lay over r²SCAN's conduction edge or within 0.3 eV of it, and at least four of those ionised. Even with their electrons kept at the defect, the nine fell by 25% on average (17% in HSE06 at those structures), and two by over 75%. At the same structures, 31 r²SCAN barriers differed in VASP by 0.05 eV (root mean square; 6%). Against the RPA at the same structures, 36 barriers of defects with H were on average 12% lower in r²SCAN, and 7 to 8% in HSE06 and DD-PBE0, while HISS's scattered by 12%. For 24 of bare vacancies, the root mean square difference was 5% in HSE06 and DD-PBE0, 10% in r²SCAN and 14% in HISS.", "lab_check": "We found no measured barrier or rate that is known to be this defect's, so these values are unchecked. Models of films' anneals and transistors' drift that were built on like calculations have missed their tests against measurements.", "cell": {"atoms": "Ga72 O108", "side_Å": 12.91, "film's_density_g/cm³": 5.26}, "site": "cell 6, site 144 (Ga3), an O that was chosen at random, apart from its cell's others", "charges": [{"charge": "+1", "start": {"vacant_O_site_in_the_perfect_film": {"its_metals_(and_how_many_O_each_has)": "Ga at 1.83 Å (4 O), Ga at 1.91 Å (5 O), Ga at 2.16 Å (5 O)", "Bader_charge_e": -1.31, "electron's_potential_energy_over_the_mean_at_O_eV": 0.15}, "hydrogen_is": "H on metal", "hydrogen": [{"nearest_O_Å": 2.375, "its_metals": "Ga at 1.62 Å (3 O), Ga at 1.92 Å (4 O)", "Bader_charge_e": -0.46}]}, "search": "36 relaxations at neighbouring places, 26 NEBs and 40 saddles", "hops": [{"hop": "H moves among the metals", "saddles_on_the_way": 1, "H_moves_Å": [1.7], "film's_change": {"furthest_move": "O by 1.41 Å", "move_over_0.5_Å": "3 O and 1 Ga", "bonds_broken": "2 Ga–O", "bonds_made": "2 Ga–O"}, "saddle": {"its_unstable_mode_moves_most": "O", "hydrogen": [{"nearest_O_Å": 2.392, "its_metals": "Ga at 1.65 Å (4 O), Ga at 1.89 Å (4 O)", "Bader_charge_e": -0.46}], "moving_O's_metals": "Ga at 1.87 Å (4 O), Ga at 2.04 Å (4 O), Ga at 2.16 Å (4 O)", "atoms_within_3.5_Å_of_the_moving_O_xyz": "O 0.00 0.00 0.00; Ga 0.74 -0.42 -1.67; Ga -2.01 0.26 -0.27; Ga -0.51 -1.50 1.46; H -1.99 -1.29 0.31; Ga 1.65 1.97 0.59; O 2.40 -1.04 -1.14; O 1.24 -1.39 2.17; O -1.86 0.79 -2.06; Ga 2.60 -1.16 0.81; O -2.30 1.71 0.95; O 0.81 1.15 -2.71; O 2.79 0.65 1.18; O -1.51 -0.52 2.70; O -0.21 -1.54 -2.79; O 0.91 2.31 2.31", "imaginary_wavenumber_cm⁻¹": 130}, "end": {"hydrogen_is": "H on metal", "hydrogen": [{"nearest_O_Å": 2.416, "its_metals": "Ga at 1.64 Å (4 O), Ga at 2.12 Å (4 O)", "Bader_charge_e": -0.46}]}, "end_over_the_start_eV": {"r²SCAN": 0.56, "HSE06": 0.51, "DD-PBE0": 0.46, "HISS": 0.4, "HSE06, relaxed": 0.54}, "barrier_eV": {"r²SCAN": 0.77, "HSE06": 0.77, "DD-PBE0": 0.77, "HISS": 0.8, "HSE06, relaxed": 0.79}, "barrier's_range_across_methods": {"eV": 0.03, "percent_of_their_mean": 4}, "zero-point_change_eV": 0.0, "rates": {"100 °C": {"prefactor_THz": 4.8, "log10_of_the_rate_per_second": {"r²SCAN": 2.3, "HSE06": 2.3, "DD-PBE0": 2.3, "HISS": 1.9, "HSE06, relaxed": 2.1}, "range_in_decades": 0.4, "H's_rate_over_D's": 1.0}, "250 °C": {"prefactor_THz": 5.2, "log10_of_the_rate_per_second": {"r²SCAN": 5.3, "HSE06": 5.3, "DD-PBE0": 5.3, "HISS": 5.0, "HSE06, relaxed": 5.1}, "range_in_decades": 0.3, "H's_rate_over_D's": 1.0}, "400 °C": {"prefactor_THz": 5.3, "log10_of_the_rate_per_second": {"r²SCAN": 7.0, "HSE06": 7.0, "DD-PBE0": 6.9, "HISS": 6.7, "HSE06, relaxed": 6.8}, "range_in_decades": 0.2, "H's_rate_over_D's": 1.0}}}, {"hop": "from H on metal to a hydroxyl", "saddles_on_the_way": 1, "H_moves_Å": [2.17], "film's_change": {"furthest_move": "Ga by 0.51 Å", "move_over_0.5_Å": "1 Ga"}, "saddle": {"its_unstable_mode_moves_most": "H", "hydrogen": [{"nearest_O_Å": 1.288, "next_O_Å": 2.56, "between_those_O_Å": 3.35, "nearest_O's_metals": "Ga at 1.92 Å (4 O), Ga at 1.95 Å (5 O), Ga at 2.17 Å (4 O)", "Bader_charge_e": -0.01}], "atoms_within_3.5_Å_of_the_moving_H_xyz": "H 0.00 0.00 0.00; O 0.53 0.99 -0.63; Ga -0.42 -1.33 1.18; Ga -1.62 0.73 -0.57; Ga 1.11 -0.01 -2.15; O 1.38 -1.08 1.86; O -1.46 -0.31 2.39; Ga 1.81 2.21 0.20; O -2.05 2.05 0.72; Ga 2.82 -0.84 0.53; O -1.56 1.20 -2.38; O 2.65 -0.73 -1.46; O 0.01 -1.19 -3.06; O 3.03 0.96 0.88; O 1.14 2.59 1.98; O -0.96 -3.02 1.43; O -3.32 0.04 -1.04", "imaginary_wavenumber_cm⁻¹": 1253}, "end": {"hydrogen_is": "a hydroxyl", "hydrogen": [{"nearest_O_Å": 0.973, "next_O_Å": 2.18, "between_those_O_Å": 3.12, "nearest_O's_metals": "Ga at 1.97 Å (4 O), Ga at 1.98 Å (5 O)", "Bader_charge_e": 0.58}], "trapped_electrons": {"of_the_highest_filled_level": "Ga with 3 O has 18% (and gains 0.65 e), Ga with 3 O has 17% (and gains 0.59 e)", "closest_of_those_metals": "Ga–Ga at 2.60 Å, against 3.12 in the perfect film"}}, "end_over_the_start_eV": {"r²SCAN": 0.71, "HSE06": 0.64, "DD-PBE0": 0.67, "HISS": 0.74, "HSE06, relaxed": 0.64}, "barrier_eV": {"r²SCAN": 1.45, "HSE06": 1.46, "DD-PBE0": 1.52, "HISS": 1.64, "HSE06, relaxed": 1.48}, "barrier's_range_across_methods": {"eV": 0.18, "percent_of_their_mean": 12}, "zero-point_change_eV": -0.07, "rates": {"100 °C": {"prefactor_THz": 460.0, "log10_of_the_rate_per_second": {"r²SCAN": -5.0, "HSE06": -5.1, "DD-PBE0": -5.8, "HISS": -7.4, "HSE06, relaxed": -5.4}, "range_in_decades": 2.5, "H's_rate_over_D's": 3.8}, "250 °C": {"prefactor_THz": 160.0, "log10_of_the_rate_per_second": {"r²SCAN": 0.2, "HSE06": 0.1, "DD-PBE0": -0.4, "HISS": -1.6, "HSE06, relaxed": -0.1}, "range_in_decades": 1.8, "H's_rate_over_D's": 2.2}, "400 °C": {"prefactor_THz": 110.0, "log10_of_the_rate_per_second": {"r²SCAN": 3.2, "HSE06": 3.1, "DD-PBE0": 2.7, "HISS": 1.8, "HSE06, relaxed": 2.9}, "range_in_decades": 1.4, "H's_rate_over_D's": 1.8}}}, {"hop": "from H on metal to a hydroxyl", "saddles_on_the_way": 1, "H_moves_Å": [2.4], "film's_change": {"furthest_move": "Ga by 0.57 Å", "move_over_0.5_Å": "1 Ga", "bonds_broken": "1 Ga–O"}, "saddle": {"its_unstable_mode_moves_most": "H", "hydrogen": [{"nearest_O_Å": 1.239, "next_O_Å": 2.3, "between_those_O_Å": 2.59, "nearest_O's_metals": "Ga at 1.86 Å (4 O), Ga at 1.89 Å (4 O), Ga at 2.21 Å (6 O)", "Bader_charge_e": 0.2}], "atoms_within_3.5_Å_of_the_moving_H_xyz": "H 0.00 0.00 0.00; O 0.22 -1.05 -0.62; Ga -0.20 0.73 1.57; O -0.61 -1.27 1.82; Ga -0.56 -0.56 -2.23; Ga 2.02 -1.53 -0.27; O 0.08 1.15 -2.53; Ga -0.52 -2.80 0.51; Ga 1.10 2.35 -1.52; O 1.47 1.07 2.45; O 2.95 -0.51 0.88; O -2.39 -0.60 -1.96; O 2.70 1.68 -0.88; O 0.43 3.30 -0.03; Ga 2.86 1.54 1.10", "imaginary_wavenumber_cm⁻¹": 1008}, "end": {"hydrogen_is": "a hydroxyl", "hydrogen": [{"nearest_O_Å": 0.97, "next_O_Å": 1.78, "between_those_O_Å": 2.71, "nearest_O's_metals": "Ga at 1.92 Å (3 O), Ga at 1.92 Å (5 O)", "Bader_charge_e": 0.6}], "trapped_electrons": {"of_the_highest_filled_level": "Ga with 3 O has 25% (and gains 0.73 e), Ga with 4 O has 16% (and gains 0.45 e)", "closest_of_those_metals": "Ga–Ga at 2.50 Å, against 3.12 in the perfect film"}}, "end_over_the_start_eV": {"r²SCAN": -0.21, "HSE06": -0.38, "DD-PBE0": -0.42, "HISS": -0.49, "HSE06, relaxed": -0.35}, "barrier_eV": {"r²SCAN": 1.63, "HSE06": 1.73, "DD-PBE0": 1.81, "HISS": 1.97, "HSE06, relaxed": 1.75}, "barrier's_range_across_methods": {"eV": 0.34, "percent_of_their_mean": 19}, "zero-point_change_eV": -0.09, "rates": {"100 °C": {"prefactor_THz": 650.0, "log10_of_the_rate_per_second": {"r²SCAN": -7.2, "HSE06": -8.5, "DD-PBE0": -9.6, "HISS": -11.7, "HSE06, relaxed": -8.9}, "range_in_decades": 4.6, "H's_rate_over_D's": 2.6}, "250 °C": {"prefactor_THz": 290.0, "log10_of_the_rate_per_second": {"r²SCAN": -1.2, "HSE06": -2.2, "DD-PBE0": -2.9, "HISS": -4.5, "HSE06, relaxed": -2.4}, "range_in_decades": 3.3, "H's_rate_over_D's": 1.9}, "400 °C": {"prefactor_THz": 210.0, "log10_of_the_rate_per_second": {"r²SCAN": 2.1, "HSE06": 1.4, "DD-PBE0": 0.8, "HISS": -0.4, "HSE06, relaxed": 1.2}, "range_in_decades": 2.5, "H's_rate_over_D's": 1.7}}}]}], "note_on_the_runs": "A run of rough relaxations has up to four, with the time of all and the steps of the longest.", "run_times": ["rough r²SCAN relaxations of a search, in our DFT code, 9 runs (180 atoms): 364 to 703 s each on 8 vCPUs (AMD EPYC).", "rough r²SCAN bands, with their saddles and descents, in our DFT code, 26 runs (180 atoms): 468 to 2,793 s each on 8 vCPUs (AMD EPYC).", "r²SCAN saddle search and single point, in our DFT code, 3 runs (180 atoms): 371 to 469 s each on 8 vCPUs (AMD EPYC).", "single points in HSE06, DD-PBE0, HISS, with the search for lower states, in our DFT code, 6 runs (180 atoms): 35 to 52 s each on one H200.", "HSE06 saddle search and single point, in our DFT code, 3 runs (180 atoms): 28 to 47 s each on one H200.", "r²SCAN relaxation and single point, in our DFT code, 3 runs (180 atoms): 254 to 346 s each on 8 vCPUs (AMD EPYC).", "HSE06 relaxation and single point, in our DFT code, 3 runs (180 atoms): 20 to 40 s each on one H200.", "the whole cell's rough r²SCAN force constants, by finite differences, in our DFT code, 4 runs (180 atoms): 168 to 200 s each on one H200."]}